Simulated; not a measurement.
{"formula": "CdPtCl6", "space_group": "P-31c", "property": "phonon spectrum", "method": {"name": "harmonic phonons by finite displacements in r²SCAN+rVV10", "program": "The DFT code for the forces and phonopy 4.13 for the interpolation, with our own scripts for the force constants and sums", "known_error": "In our tests of r²SCAN on insulators without moments, the highest optical frequency at Γ, without any longitudinal shift, was typically 1.3% from the measured one (91 crystals) and the entropy at 298 K 1.2% (62), with nine in ten within about 6 and 4%, but one soft polar mode was 30% too low."}, "notes": ["The force constants are from frozen waves at 4 distinct wavevectors, on a superlattice that is at least 12 Å across.", "The LO–TO splitting is from Born charges and ε∞ found by perturbation theory with r²SCAN.", "The sums over the modes are given whether or not the crystal survives to each temperature, and leave out anharmonicity and thermal expansion.", "An instability between the calculated wavevectors could be missed, as could a weak one to a uniform strain.", "The Debye temperature is that of a Debye spectrum with the same mean frequency, and can lie far from the usual one, which rests on the sound waves.", "The dispersion's lines are in the reciprocal axes of the conventional cell, and run from Γ up to the wave that doubles the primitive cell. A point with * is interpolated, which is least sure for the lowest branches, and can make a real mode imaginary. At ζ = 0 the longitudinal modes have their shift for that direction.", "The values leave out spin–orbit coupling.", "The remaining notes are on the crystal's structure and ground state.", "In our tests on compounds of Rh, Ir, Pd, Pt or Au with oxygen or a halogen, the gap in r²SCAN+rVV10 was typically 30 to 50% narrower than HSE06's, which may itself be too wide."], "caution": "Some of these results are doubtful; see the notes after them.", "values": {"has_imaginary_modes": false, "highest_frequency_cm-1": 339, "optical_frequencies_at_gamma_cm-1": [24, 24, 46, 48, 56, 87, 87, 93, 93, 114, 114, 115, 115, 128, 128, 148, 149, 162, 162, 164, 164, 184, 184, 193, 193, 216, 219, 242, 242, 243, 250, 250, 251, 309, 309, 310, 310, 318, 318, 319, 319, 330, 333, 334, 339], "frequencies_at_zone_boundary_cm-1": {"A": [16, 16, 16, 16, 32, 32, 55, 55, 90, 90, 90, 90, 115, 115, 115, 115, 128, 128, 149, 149, 164, 164, 164, 164, 188, 188, 188, 188, 217, 217, 247, 247, 247, 247, 247, 247, 309, 309, 309, 309, 318, 318, 318, 318, 333, 333, 338, 338], "M": [24, 28, 39, 41, 43, 47, 69, 70, 88, 92, 93, 96, 101, 105, 105, 105, 119, 119, 141, 141, 157, 157, 164, 164, 192, 195, 202, 206, 212, 217, 244, 244, 248, 248, 250, 253, 311, 311, 311, 311, 321, 322, 324, 326, 328, 328, 332, 333], "L": [28, 28, 39, 39, 44, 44, 70, 70, 91, 91, 93, 93, 102, 102, 106, 106, 119, 119, 141, 141, 157, 157, 164, 164, 194, 194, 204, 204, 215, 215, 244, 244, 248, 248, 252, 252, 311, 311, 311, 311, 321, 321, 324, 324, 329, 329, 332, 332]}, "dispersion_cm-1": {"(ζ, 0, 0)": {"ζ = 0": [0, 0, 0, 24, 24, 46, 48, 56, 87, 93, 93, 94, 114, 114, 115, 121, 128, 129, 148, 149, 162, 162, 164, 164, 184, 185, 193, 193, 216, 219, 242, 243, 250, 250, 251, 251, 309, 310, 310, 311, 318, 318, 319, 329, 330, 333, 334, 339], "ζ = 1/4*": [18, 20, 30, 42, 47, 48, 51, 53, 85, 89, 89, 93, 112, 113, 114, 116, 122, 123, 144, 145, 159, 160, 162, 164, 188, 193, 195, 197, 218, 219, 243, 243, 249, 249, 251, 252, 310, 310, 310, 311, 319, 321, 321, 328, 328, 332, 334, 334], "ζ = 1/2": [24, 28, 39, 41, 43, 47, 69, 70, 88, 92, 93, 96, 101, 105, 105, 105, 119, 119, 141, 141, 157, 157, 164, 164, 192, 195, 202, 206, 212, 217, 244, 244, 248, 248, 250, 253, 311, 311, 311, 311, 321, 322, 324, 326, 328, 328, 332, 333]}, "(ζ, ζ, 0)": {"ζ = 0": [0, 0, 0, 24, 24, 46, 48, 56, 87, 93, 93, 94, 114, 114, 115, 121, 128, 129, 148, 149, 162, 162, 164, 164, 184, 185, 193, 193, 216, 219, 242, 243, 250, 250, 251, 251, 309, 310, 310, 311, 318, 318, 319, 329, 330, 333, 334, 339], "ζ = 1/3*": [40, 43, 43, 43, 45, 45, 64, 68, 80, 80, 95, 95, 105, 105, 112, 113, 113, 115, 140, 140, 157, 157, 163, 163, 197, 197, 204, 204, 213, 218, 243, 243, 248, 248, 248, 254, 310, 310, 313, 313, 322, 324, 324, 326, 326, 326, 333, 333], "ζ = 1/2": [24, 28, 39, 41, 43, 47, 69, 70, 88, 92, 93, 96, 101, 105, 105, 105, 119, 119, 141, 141, 157, 157, 164, 164, 192, 195, 202, 206, 212, 217, 244, 244, 248, 248, 250, 253, 311, 311, 311, 311, 321, 322, 324, 326, 328, 328, 332, 333]}, "(0, 0, ζ)": {"ζ = 0": [0, 0, 0, 24, 24, 46, 53, 56, 87, 87, 93, 93, 114, 114, 115, 115, 128, 130, 148, 149, 162, 162, 164, 164, 184, 184, 193, 193, 217, 219, 242, 242, 243, 250, 250, 251, 309, 309, 310, 310, 318, 318, 319, 319, 333, 334, 337, 339], "ζ = 1/4*": [9, 9, 17, 22, 22, 42, 54, 55, 88, 88, 92, 92, 114, 114, 115, 115, 128, 129, 148, 149, 163, 163, 164, 164, 185, 185, 191, 191, 217, 218, 244, 244, 245, 249, 249, 250, 309, 309, 309, 309, 318, 318, 319, 319, 333, 333, 338, 339], "ζ = 1/2": [16, 16, 16, 16, 32, 32, 55, 55, 90, 90, 90, 90, 115, 115, 115, 115, 128, 128, 149, 149, 164, 164, 164, 164, 188, 188, 188, 188, 217, 217, 247, 247, 247, 247, 247, 247, 309, 309, 309, 309, 318, 318, 318, 318, 333, 333, 338, 338]}}, "density_of_states": {"bin_width_cm-1": 20, "percent_of_modes": [1, 7, 7, 2, 8, 11, 2, 7, 5, 6, 6, 0, 12, 0, 0, 10, 15]}, "mean_frequency_cm-1": 185, "mean_frequency_by_element_cm-1": {"Cd": 102, "Pt": 153, "Cl": 204}, "debye_temperature_of_the_mean_frequency_K": 354, "widest_gap_cm-1": 54, "branch_groups": [{"branches": 8, "range_cm-1": [0, 70], "kinetic_energy_percent": {"Cl": 44, "Pt": 31, "Cd": 26}}, {"branches": 10, "range_cm-1": [79, 130], "kinetic_energy_percent": {"Cl": 60, "Cd": 30, "Pt": 10}}, {"branches": 2, "range_cm-1": [140, 149], "kinetic_energy_percent": {"Cl": 99}}, {"branches": 4, "range_cm-1": [155, 164], "kinetic_energy_percent": {"Cl": 86, "Pt": 12}}, {"branches": 6, "range_cm-1": [184, 220], "kinetic_energy_percent": {"Cl": 92}}, {"branches": 6, "range_cm-1": [241, 255], "kinetic_energy_percent": {"Cl": 88}}, {"branches": 12, "range_cm-1": [309, 339], "kinetic_energy_percent": {"Cl": 86, "Pt": 14}}], "zero_point_energy_meV_per_atom": 34.4, "vibrational_free_energy_meV_per_atom": {"50 K": 33, "100 K": 29, "200 K": 9, "298 K": -22, "600 K": -158, "1000 K": -396}, "vibrational_entropy_J_per_K_mol_atoms": {"50 K": 5.3, "100 K": 12.8, "200 K": 25.3, "298 K": 34.1, "600 K": 50.8, "1000 K": 63.4}, "isochoric_heat_capacity_J_per_K_mol_atoms": {"50 K": 7.5, "100 K": 14.6, "200 K": 21.0, "298 K": 23.0, "600 K": 24.4, "1000 K": 24.8}, "isochoric_specific_heat_at_298_K_J_per_g_K": 0.353, "mean_on_site_force_constant_N_per_m": {"Cd": 97, "Pt": 432, "Cl": 105}, "rms_displacement_along_one_axis_at_298_K_Å": {"Cd": 0.149, "Pt": 0.123, "Cl": 0.154}, "rms_displacement_along_one_axis_at_0_K_Å": {"Cd": 0.047, "Pt": 0.035, "Cl": 0.06}, "rms_displacement_by_axis_at_298_K_Å": {"Cd": {"c": 0.177, "perpendicular to c": 0.133}, "Pt": {"c": 0.126, "perpendicular to c": 0.121}, "Cl": {"c": 0.155, "perpendicular to c": 0.154}}}, "structure": {"cell": {"a": 6.354, "c": 11.331}, "sites": [["Cd", "2a", 0, 0, 0.25], ["Pt", "2c", "1/3", "2/3", 0.25], ["Cl", "12i", 0.0357, 0.3687, 0.1295]], "relaxed_in": "r²SCAN+rVV10", "starting_structure": "a guess, made by putting other elements into another crystal's structure, and relaxing or resizing it with learned potentials"}, "ground_state": {"method": "r²SCAN+rVV10", "program": "dft", "energy_above_hull_meV_per_atom": 0, "magnetic_order": "none"}, "notes_on_the_results": {"notes": ["The optical frequencies at Γ are without the shift of the longitudinal modes, which takes none above the highest.", "The zone's boundary is listed only where a wave doubles the cell. The softest mode there has 40% of its kinetic energy on Cl, 38% on Pt and 22% on Cd, and moves the atoms mostly perpendicular to c.", "The displacements are rough, since they rest on long waves that slide layers, chains or molecules past one another."]}, "run_times": {"this_property": ["r²SCAN+rVV10 single point (16 atoms, 96 k-points): 42 s on 4 vCPUs (Intel Xeon).", "r²SCAN+rVV10 single point, 39 runs: from 10 s (16 atoms, 96 k-points) to 52 s (32 atoms, 48 k-points) on 16 vCPUs, summing to 15 min.", "r²SCAN DFPT permittivity and Born charges with their ground state (16 atoms, 48 k-points, further k-points of its own for the field's response): 11 s on 16 vCPUs (AMD EPYC).", "phonopy, phonon spectrum and thermal properties from given force constants (16 atoms): 4 s on 4 vCPUs (AMD EPYC).", "phonopy, phonon density of states from given force constants (16 atoms): 2 s on 4 vCPUs (AMD EPYC).", "phonopy, phonon dispersion from given force constants (16 atoms): 2 s on 4 vCPUs (AMD EPYC).", "Together these used 4.2 vCPU-hours."]}}